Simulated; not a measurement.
{"material": "Fm-3m ZrO₂(110) on P3₁21 AlPO₄(10-10)", "family": "junctions of semiconductors and insulators", "design": {"substrate": "AlPO4", "film": "ZrO2 Fm-3m", "fit": 1}, "method": "One abrupt interface between two stoichiometric slabs in vacuum, at 0 K, with the film strained to the substrate. Indices are on the axes of each space group's standard setting. Each crystal was relaxed beforehand in r²SCAN+rVV10 in VASP. The learned potential PET-MAD ranked its faces and endings, and with D3 chose the arrangement, and but for magnetic metals and some other magnets set the film's thinning and inner displacements and each slab's far face, which DFT holds as they are. r²SCAN+rVV10 in our DFT code (PAW, 480 eV, dipole correction) relaxed up to 6 Å on each side of the interface, and the same atoms of each slab alone, for up to three pairs of endings. The values are those of the pair with the highest work of separation less the cost of its two cuts, which is the potential's less what the bare slabs gain in DFT. That pair's bare substrate is then looked up in a table, made once beforehand, of the slabs that this library's calculations relaxed for the same cut of that face. The lowest in the same cell and on the same k-mesh is taken, unless one on another mesh, or in a smaller cell that tiles this one, is clearly lower. Any with more paired anions is passed over. The table's slab is run as it stands, in this cell and on this k-mesh, and here it's 0.38 J/m² lower than the search's own. So the work of separation, the substrate's bare levels and the dipole are that slab's. The bare film is the search's own, and may not be its lowest. The field that carries the joined cell's band edges to the interface is still fitted with the search's own slab. Band edges are those of the unstrained bulk crystals in HSE06, plus any spin–orbit shift, lined up by the atoms' potentials in each slab's middle, and followed to the interface along any field there. The spin–orbit shifts of ZrO₂ are from r²SCAN in VASP.", "check_against_measurements": {"summary": "The valence offsets were compared with published measurements on 103 pairs, whatever face was measured, and the conduction offsets on 40, many of them derived from measured gaps. They were 0.91 and 0.93 eV off (root mean square). Half of the valence offsets were within 0.38 eV, but 19 missed by over 1 eV, and the worst by 3.9 eV. Sorted afterwards, those with a face that is said to be made neutral by a partly filled plane, or with a warning of a field, did no better than predicting no change, and those with a gap of over 6 eV were about 1.2 eV off. The work and the dipole are unchecked. About a fifth of the library was added after this comparison: most of its magnets, ordered alloys and semimetals, every crystal of over 24 atoms, and those with Pr, Nd or a noble gas.", "properties": {"valence offset": {"bar": "missed, with a mean error in a change of 0.92 eV, against a bar of 0.35 and 1.76 for predicting no change", "least_change_taken_as_resolved": "0.95 eV"}, "conduction offset": {"bar": "missed, with a mean error in a change of 0.70 eV, against a bar of 0.35 and 1.42 for predicting no change", "least_change_taken_as_resolved": "0.95 eV"}}}, "known_limit": "Our DFT code often warns that a k-mesh, which is shifted off Γ, lacks the crystal's symmetry. For 107 bulk crystals with that warning, the HSE06 gaps were within 0.1 eV of VASP's. Its effect on the slabs is untested.", "warnings": ["Nothing tests how far the two crystals would react in time, or whether this interface could be grown. Other faces, endings or oxygen contents can give very different values."], "caution": "Some of these results are doubtful; see the notes after them.", "substrate": {"formula": "AlPO4", "space_group": "P3_121", "lattice_lengths_A": [4.892, 4.892, 10.883], "face": "(10-10)", "cells_in_the_ending": 1, "outer_planes_before_relaxing": "O, PO at 1.2 Å, AlO at 1.8 Å, O₂ at 2.4 Å", "on_the_relaxed_bare_face": "each element's outermost atom lies at a depth of 0.0 Å for O, 0.9 Å for P and 1.4 Å for Al", "hse06_gap_eV": 7.84, "r2scan_rvv10_gap_without_spin_orbit_coupling_eV": 6.56, "spin_orbit_coupling_included": false, "bare_ionisation_energy_eV": 10.09, "bare_electron_affinity_eV": 2.25}, "film": {"formula": "ZrO2", "space_group": "Fm-3m", "lattice_lengths_A": [5.081, 5.081, 5.081], "face": "(110)", "cells_in_the_ending": 1, "outer_planes_before_relaxing": "ZrO₂, ZrO₂ at 1.8 Å", "on_the_relaxed_bare_face": "each element's outermost atom lies at a depth of 0.0 Å for O and 0.2 Å for Zr", "note": "The lattice lengths are the unstrained crystal's, and the bare levels the strained film's.", "hse06_gap_eV": 5.0, "r2scan_rvv10_gap_without_spin_orbit_coupling_eV": 3.89, "spin_orbit_coupling_included": true, "bare_ionisation_energy_eV": 6.26, "bare_electron_affinity_eV": 1.27}, "fit": "3 cells of ZrO₂(110) on 1 of AlPO₄(10-10), with [001] along [1-210], in 53.2 Å² and 189 atoms; the film is strained by +1.0% and −3.7% in the plane and +0.4% along its normal", "values": {"valence_offset_eV": 1.95, "conduction_offset_eV": -0.89, "work_of_separation_J_per_m2": 1.3, "shortest_distance_across_A": 1.54, "interface_dipole_eV": -1.87, "alignment": "straddling (type I), with the lower conduction edge in ZrO₂ and the higher valence edge in ZrO₂"}, "standard_errors": {}, "definitions": {"valence_offset_eV": "The film's valence edge less the substrate's.", "conduction_offset_eV": "The film's conduction edge less the substrate's.", "work_of_separation_J_per_m2": "The energy to part the interface into two relaxed slabs, with the film still strained.", "shortest_distance_across_A": "The shortest distance between an atom of the substrate and one of the film.", "interface_dipole_eV": "How far joining raises the film's levels against the substrate's, from where a common vacuum level puts them."}, "search": ["the learned potential PET-MAD, with D3's dispersion, relaxed 32 placings, and has a work of separation of 1.66 J/m² for this one, against its own bare slabs", "AlPO₄ ends, before relaxing and in one cell of its face, in O, PO at 1.2 Å, AlO at 1.8 Å, O₂ at 2.4 Å", "ZrO₂ ends, before relaxing and in one cell of its face, in ZrO₂, ZrO₂ at 1.8 Å"], "other_endings": [], "bonding": "shortest distance across 1.54 Å (O–P, the film's atom first); contacts within 1.17 times their covalent radii and 0.7 Å of both atoms' shortest: O–P 1.9 per nm² at 1.54 Å, Zr–O 3.8 per nm² at 2.10–2.31 Å", "structure": {"cell_A": [[4.892, 0.0, 0.0], [0.0, 10.883, 0.0], [0.0, 0.0, 57.6]], "symbols": "O O P Al O O O O Al P O O O O O O P Al Al P O O O O O O Al P O O O O O O P Al Al P O O O O O O Al P O O O O O O P Al Al P O O O O O O Al P O O O O O O P Al Al P O O O O O O Al P O O O O Al P O O Zr O O Zr O O Zr O O Zr O O Zr O O Zr O O Zr O O Zr O O Zr O O Zr O O Zr O O Zr O O Zr O O Zr O O Zr O O Zr O O Zr O O Zr O O Zr O O Zr O O Zr O O Zr O O Zr O O Zr O O Zr O O Zr O O Zr O O Zr O O Zr O O Zr O O Zr O O Zr O O Zr O O", "substrate_atoms": 90, "positions_from_the_learned_potential_A": [[4.5, 2.46, 7.07], [2.45, 1.32, 8.1], [3.93, 1.81, 8.23], [1.43, 0.25, 8.91], [4.66, 0.5, 8.74], [3.94, 2.71, 9.54], [3.71, 8.45, 9.44], [1.91, 10.12, 10.17], [3.44, 2.73, 11.13], [2.85, 8.9, 10.53], [1.88, 7.85, 11.11], [1.77, 2.13, 11.3], [3.64, 9.49, 11.77], [3.63, 4.21, 11.96], [4.44, 1.39, 12.25], [4.46, 6.53, 12.36], [1.08, 1.71, 12.6], [1.15, 7.26, 12.53], [3.46, 10.72, 12.91], [3.58, 5.42, 12.9], [1.81, 0.49, 13.16], [2.15, 5.9, 13.09], [1.1, 2.86, 13.59], [1.08, 8.54, 13.75], [4.1, 4.93, 14.26], [4.2, 10.21, 14.4], [0.19, 3.63, 14.88], [0.19, 9.07, 14.88], [4.2, 7.92, 15.36], [4.1, 2.33, 15.5], [1.08, 9.58, 16.0], [1.15, 4.3, 16.15], [2.15, 1.3, 16.62], [1.99, 6.59, 16.63], [3.57, 1.81, 16.83], [3.57, 7.26, 16.83], [1.13, 0.0, 17.16], [1.13, 5.44, 17.16], [4.43, 0.67, 17.36], [4.6, 5.95, 17.37], [3.6, 2.96, 17.84], [3.53, 8.56, 17.99], [1.66, 4.93, 18.5], [1.75, 10.21, 18.63], [2.63, 3.63, 19.11], [2.64, 9.07, 19.11], [1.75, 7.92, 19.6], [1.66, 2.33, 19.73], [3.53, 9.58, 20.24], [3.6, 4.3, 20.39], [4.6, 1.3, 20.86], [4.43, 6.59, 20.87], [1.13, 1.81, 21.07], [1.13, 7.26, 21.07], [3.57, 0.0, 21.4], [3.57, 5.44, 21.4], [1.99, 0.67, 21.59], [2.15, 5.95, 21.61], [1.15, 2.96, 22.08], [1.08, 8.56, 22.23], [4.1, 4.93, 22.73], [4.2, 10.21, 22.87], [0.19, 3.63, 23.35], [0.19, 9.07, 23.35], [4.2, 7.92, 23.83], [4.1, 2.33, 23.97], [1.07, 9.59, 24.49], [1.25, 4.26, 24.56], [2.24, 1.3, 25.26], [1.88, 6.68, 24.71], [3.66, 1.84, 25.36], [3.45, 7.32, 25.27], [1.21, 10.82, 25.75], [1.21, 5.51, 25.41], [4.56, 0.75, 25.9], [4.56, 5.83, 25.68], [3.72, 3.06, 26.32], [3.22, 8.16, 26.71], [1.97, 5.23, 26.7], [1.69, 10.04, 27.19], [3.64, 4.66, 26.96], [2.3, 8.77, 27.86], [1.1, 7.76, 28.0], [3.03, 9.02, 29.11], [4.48, 5.19, 28.28], [4.35, 6.64, 30.44], [0.55, 6.43, 28.97], [3.13, 5.65, 30.7], [2.02, 5.75, 29.7], [3.59, 4.21, 30.86], [4.41, 10.86, 50.29], [0.72, 1.79, 50.53], [3.23, 1.79, 50.53], [1.97, 1.79, 48.85], [3.18, 10.86, 48.69], [0.75, 10.86, 48.69], [4.42, 10.86, 46.83], [0.76, 1.79, 46.9], [3.21, 1.79, 46.89], [1.97, 1.79, 45.1], [3.2, 10.86, 45.1], [0.75, 10.86, 45.1], [4.42, 10.86, 43.29], [0.75, 1.79, 43.29], [3.2, 1.79, 43.29], [1.97, 1.79, 41.49], [3.2, 10.86, 41.49], [0.75, 10.86, 41.49], [4.42, 10.86, 39.69], [0.75, 1.79, 39.69], [3.2, 1.79, 39.69], [1.97, 1.79, 37.88], [3.2, 10.86, 37.88], [0.75, 10.86, 37.88], [4.45, 10.86, 36.14], [0.68, 1.73, 36.18], [3.13, 1.91, 35.99], [2.04, 1.79, 34.14], [3.28, 10.85, 34.36], [0.84, 10.87, 34.29], [4.48, 10.83, 32.68], [0.8, 1.73, 32.36], [3.27, 1.66, 32.51], [4.41, 3.6, 50.29], [0.72, 5.42, 50.53], [3.23, 5.42, 50.53], [1.97, 5.42, 48.85], [3.18, 3.6, 48.69], [0.75, 3.6, 48.69], [4.42, 3.61, 46.83], [0.76, 5.42, 46.9], [3.21, 5.42, 46.89], [1.97, 5.42, 45.1], [3.2, 3.6, 45.1], [0.75, 3.6, 45.1], [4.42, 3.6, 43.29], [0.75, 5.42, 43.29], [3.2, 5.42, 43.29], [1.97, 5.42, 41.49], [3.2, 3.6, 41.49], [0.75, 3.6, 41.49], [4.42, 3.6, 39.69], [0.75, 5.42, 39.69], [3.2, 5.42, 39.69], [1.97, 5.42, 37.88], [3.2, 3.6, 37.88], [0.75, 3.6, 37.88], [4.41, 3.6, 36.1], [0.72, 5.44, 36.0], [3.16, 5.37, 36.11], [1.85, 5.44, 34.23], [3.17, 3.77, 34.02], [0.77, 3.44, 34.36], [4.52, 3.37, 32.53], [0.36, 5.35, 32.77], [2.7, 6.21, 32.08], [4.41, 7.23, 50.29], [0.72, 9.04, 50.53], [3.23, 9.04, 50.53], [1.97, 9.04, 48.85], [3.18, 7.23, 48.69], [0.75, 7.23, 48.69], [4.42, 7.24, 46.83], [0.76, 9.04, 46.9], [3.21, 9.04, 46.89], [1.97, 9.05, 45.1], [3.2, 7.23, 45.1], [0.75, 7.23, 45.1], [4.42, 7.23, 43.29], [0.75, 9.05, 43.29], [3.2, 9.04, 43.29], [1.97, 9.05, 41.49], [3.2, 7.23, 41.49], [0.75, 7.23, 41.49], [4.42, 7.23, 39.69], [0.75, 9.05, 39.69], [3.2, 9.04, 39.69], [1.97, 9.05, 37.88], [3.2, 7.23, 37.88], [0.75, 7.23, 37.88], [4.39, 7.26, 36.1], [0.67, 9.08, 36.13], [3.12, 9.0, 36.08], [2.04, 9.05, 34.17], [3.26, 7.15, 34.28], [0.82, 7.35, 34.3], [4.51, 7.41, 32.59], [0.79, 9.1, 32.4], [3.27, 9.11, 32.55]], "relaxed_positions_A": [[4.5, 2.46, 7.07], [2.45, 1.32, 8.1], [3.93, 1.81, 8.23], [1.43, 0.25, 8.91], [4.66, 0.5, 8.74], [3.94, 2.71, 9.54], [3.71, 8.45, 9.44], [1.91, 10.12, 10.17], [3.44, 2.73, 11.13], [2.85, 8.9, 10.53], [1.88, 7.85, 11.11], [1.77, 2.13, 11.3], [3.64, 9.49, 11.77], [3.63, 4.21, 11.96], [4.44, 1.39, 12.25], [4.46, 6.53, 12.36], [1.08, 1.71, 12.6], [1.15, 7.26, 12.53], [3.46, 10.72, 12.91], [3.58, 5.42, 12.9], [1.81, 0.49, 13.16], [2.15, 5.9, 13.09], [1.1, 2.86, 13.59], [1.08, 8.54, 13.75], [4.1, 4.93, 14.26], [4.2, 10.21, 14.4], [0.19, 3.63, 14.88], [0.19, 9.07, 14.88], [4.2, 7.92, 15.36], [4.1, 2.33, 15.5], [1.08, 9.58, 16.0], [1.15, 4.3, 16.15], [2.15, 1.3, 16.62], [1.99, 6.59, 16.63], [3.57, 1.81, 16.83], [3.57, 7.26, 16.83], [1.13, 0.0, 17.16], [1.13, 5.44, 17.16], [4.43, 0.67, 17.36], [4.6, 5.95, 17.37], [3.6, 2.96, 17.84], [3.53, 8.56, 17.99], [1.66, 4.93, 18.5], [1.75, 10.21, 18.63], [2.63, 3.63, 19.11], [2.64, 9.07, 19.11], [1.75, 7.92, 19.6], [1.66, 2.33, 19.73], [3.53, 9.58, 20.24], [3.6, 4.3, 20.39], [4.6, 1.3, 20.86], [4.43, 6.59, 20.87], [1.13, 1.81, 21.07], [1.13, 7.26, 21.07], [3.57, 0.0, 21.4], [3.57, 5.44, 21.4], [1.99, 0.67, 21.59], [2.15, 5.95, 21.61], [1.15, 2.96, 22.08], [1.08, 8.56, 22.23], [4.1, 4.93, 22.73], [4.2, 10.21, 22.87], [0.19, 3.63, 23.35], [0.19, 9.07, 23.35], [4.2, 7.92, 23.83], [4.1, 2.33, 23.97], [1.08, 9.59, 24.48], [1.25, 4.24, 24.57], [2.23, 1.29, 25.26], [1.89, 6.66, 24.7], [3.65, 1.84, 25.36], [3.46, 7.3, 25.26], [1.2, 10.82, 25.75], [1.22, 5.5, 25.41], [4.55, 0.74, 25.89], [4.57, 5.82, 25.68], [3.71, 3.05, 26.32], [3.2, 8.17, 26.67], [2.0, 5.22, 26.7], [1.66, 10.04, 27.19], [3.65, 4.64, 26.98], [2.25, 8.74, 27.82], [1.06, 7.72, 27.92], [2.98, 8.93, 29.08], [4.54, 5.15, 28.28], [4.39, 6.66, 30.43], [0.57, 6.41, 28.97], [3.15, 5.69, 30.7], [2.07, 5.8, 29.66], [3.6, 4.24, 30.86], [4.41, 10.88, 50.31], [0.72, 1.81, 50.55], [3.23, 1.81, 50.56], [1.97, 1.81, 48.87], [3.18, 10.88, 48.72], [0.74, 10.88, 48.71], [4.42, 10.89, 46.85], [0.76, 1.81, 46.92], [3.21, 1.81, 46.92], [1.97, 1.81, 45.12], [3.19, 10.88, 45.12], [0.75, 10.88, 45.12], [4.42, 10.88, 43.32], [0.75, 1.81, 43.32], [3.2, 1.81, 43.32], [1.97, 1.81, 41.52], [3.19, 10.88, 41.52], [0.75, 10.88, 41.52], [4.42, 10.88, 39.71], [0.75, 1.81, 39.71], [3.2, 1.81, 39.71], [1.97, 1.81, 37.91], [3.19, 10.88, 37.91], [0.75, 10.88, 37.91], [4.45, 10.88, 36.16], [0.67, 1.76, 36.2], [3.12, 1.93, 36.02], [2.05, 1.81, 34.16], [3.3, 10.87, 34.37], [0.86, 10.9, 34.31], [4.5, 10.85, 32.7], [0.81, 1.76, 32.38], [3.29, 1.69, 32.54], [4.41, 3.63, 50.31], [0.72, 5.44, 50.55], [3.23, 5.44, 50.56], [1.97, 5.44, 48.87], [3.18, 3.63, 48.72], [0.74, 3.63, 48.71], [4.42, 3.63, 46.85], [0.76, 5.44, 46.92], [3.21, 5.44, 46.92], [1.97, 5.44, 45.12], [3.19, 3.63, 45.12], [0.75, 3.63, 45.12], [4.42, 3.63, 43.32], [0.75, 5.44, 43.32], [3.2, 5.44, 43.32], [1.97, 5.44, 41.52], [3.19, 3.63, 41.52], [0.75, 3.63, 41.52], [4.42, 3.63, 39.71], [0.75, 5.44, 39.71], [3.2, 5.44, 39.71], [1.97, 5.44, 37.91], [3.19, 3.63, 37.91], [0.75, 3.63, 37.91], [4.4, 3.62, 36.12], [0.69, 5.46, 36.02], [3.13, 5.4, 36.13], [1.85, 5.47, 34.26], [3.18, 3.8, 34.04], [0.78, 3.47, 34.38], [4.52, 3.4, 32.55], [0.37, 5.38, 32.79], [2.7, 6.26, 32.06], [4.41, 7.25, 50.31], [0.72, 9.07, 50.55], [3.23, 9.07, 50.56], [1.97, 9.07, 48.87], [3.18, 7.25, 48.72], [0.74, 7.25, 48.71], [4.42, 7.26, 46.85], [0.76, 9.07, 46.92], [3.21, 9.07, 46.92], [1.97, 9.07, 45.12], [3.19, 7.26, 45.12], [0.75, 7.26, 45.12], [4.42, 7.26, 43.32], [0.75, 9.07, 43.32], [3.2, 9.07, 43.32], [1.97, 9.07, 41.52], [3.19, 7.26, 41.52], [0.75, 7.26, 41.52], [4.42, 7.26, 39.71], [0.75, 9.07, 39.71], [3.2, 9.07, 39.71], [1.97, 9.07, 37.91], [3.19, 7.26, 37.91], [0.75, 7.26, 37.91], [4.38, 7.29, 36.12], [0.66, 9.1, 36.15], [3.11, 9.02, 36.09], [2.06, 9.08, 34.18], [3.28, 7.17, 34.28], [0.83, 7.38, 34.32], [4.53, 7.44, 32.6], [0.81, 9.12, 32.42], [3.29, 9.14, 32.57]], "largest_force_eV_per_A": 0.049}, "notes_on_the_results": {"warnings": ["In the slab of ZrO₂, the elements' potentials have shifted from the bulk's by amounts that differ by 0.28 eV, and their mean places its edges.", "The joined cell has rearranged, moving an atom of Al in AlPO₄ by 1.6 Å, and another search could end elsewhere.", "Alone, the slab of AlPO₄ has rearranged, moving an atom of O by 1.8 Å. Its bare levels are that slab's, and the work is measured against it.", "The method joins the film to the table's slab again only where under 0.5 J/m² of work is left, so this joined cell is the search's own, and may not be the lowest. A lower one would have a higher work, and could have another line-up and dipole.", "The comparison with measurements had each search's own bare slabs and joined cell, so it doesn't test a work that is found this way."]}, "run_times": ["structure search with the learned potential PET-MAD and D3 (189 atoms): 801 s on 16 vCPUs (AMD EPYC).", "r²SCAN+rVV10 potentials and edges of a bulk crystal in our DFT code, 2 runs (3 to 18 atoms): 3 to 5 s each on 16 vCPUs (AMD EPYC).", "HSE06 band edges of a bulk crystal in our DFT code, 2 runs (3 to 18 atoms): 7 to 13 s each on 16 vCPUs (AMD EPYC, Intel Xeon).", "r²SCAN+rVV10 relaxation of a slab in our DFT code, 3 runs (90 to 189 atoms): 58 to 617 s each on 16 vCPUs (AMD EPYC).", "r²SCAN+rVV10 single point of a slab in our DFT code, 3 runs (90 to 189 atoms): 33 to 134 s each on 16 vCPUs (AMD EPYC).", "r²SCAN+rVV10 single point of the table's slab in our DFT code (90 atoms): 31 s on 16 vCPUs (AMD EPYC).", "HSE06 band edges of AlPO₄, at listed points and over the zone, in our DFT code (18 atoms): 22 s on 16 vCPUs (AMD EPYC).", "HSE06 band edges of ZrO₂, at listed points and over the zone, in our DFT code (3 atoms): 10 s on 16 vCPUs (Intel Xeon)."]}